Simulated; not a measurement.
{"film": "amorphous In–Si–Zn oxide (In:Si:Zn = 3:1:2)", "defect": "an oxygen vacancy", "series": "Oxygen vacancies in amorphous In–Si–Zn oxide (In:Si:Zn = 3:1:2), from site to site", "method": "Plane-wave PAW DFT in our DFT code, at the one k-point (¼, ¼, ¼) and at the film's own fixed lattice. r²SCAN found the structures, with the middle of a smooth cutoff at 330 eV in the searches and then at 540 eV. HSE06, DD-PBE0 and HISS are single points at those structures, at 510 eV. DD-PBE0 has 1/ε∞ = 0.282 of exact exchange, by the film's calculated ε∞, and HISS is a double range-separated hybrid. An even number of electrons was relaxed without spin, and then tested for a lower magnetic state in r²SCAN, but in the hybrids only at saddles with a narrow gap. \"HSE06, relaxed\" is no single point, but has each structure converged again in HSE06. At each charge DFT relaxed starting structures about the site, and for a full shell that stayed there a learned potential proposed more. The lowest form at the site was taken, which needn't be the lowest in the cell. Where hops were searched, it then settled, step by step, into any lower minimum that it reaches with its electrons kept, either over less than 0.2 eV or, if that minimum is no hop away, by a way no higher than its lowest hop. Values are for the settled form unless they say otherwise. A vacancy lies at that O site of the perfect film which is left over when all O are matched to those by the least movement, so it can move while trapped electrons stay on some of the same metals. An ionised one often settles at another site, and its main level then includes that move. Annealing, which wasn't done, would let an ionised one find lower sites and the glass close up further about it, and so raise its levels. Where no other start held two electrons, some moved metals or an O by 1 to 3 Å to make room for them, and how fast such a form arises is unknown. A hop moves an O or H by over 1.5 Å to another site, or changes what an H is bonded to. It keeps any trapped electrons at every minimum and saddle on its way, and in r²SCAN has a barrier back of at least 0.15 eV. Its barrier is r²SCAN's highest saddle over the start, with no zero-point energy or correction for images. Where it has several, those within 0.1 eV of that one were tested too, and some lower ones, as where its prefactor is large. Its rate adds the waiting time over any of them that lengthens the wait by a quarter or more in some method. An untested one may still be the slowest. A rate is along that one way, and counts no time in any minimum but the start. A hop's end may fall further. A single hop may be undone, so these aren't the activation energies of diffusion. Climbing-image nudged elastic bands (NEBs) ran towards the likeliest neighbouring minima. A saddle was sought at each hump, and any that converged was relaxed down both sides, until saddles, or NEBs with no hump, joined the two ends, or a few rounds had run. The lowest hops found are given, with each sort of end in turn. Rates are from harmonic transition-state theory with quantum modes and no thermal expansion, times Skodje and Truhlar's tunnelling factor for a parabolic barrier. A prefactor is one saddle's rate divided by exp(−barrier/kT), so it includes the zero-point energy, which the barrier leaves out. Every method's rate has r²SCAN's prefactor, in which any other mode within 15 cm⁻¹ of zero counts as 15. The modes are the whole cell's, at the lower cutoff. Structures and charges are r²SCAN's. A metal counts as bonded to O and to H within 2.65 and 2.45 Å for In, 2.15 and 1.95 Å for Si and 2.5 and 2.25 Å for Zn. A bond to O is broken or made if it passes that by 0.15 Å on both sides. Coordinates are in Å from the O, the vacant site, the H or the middle of two H.", "film's_making": "The film is modelled by 6 cubic and periodic cells of 145 atoms, with no surface and no hydrogen of their own. They're fully oxidised (In at +3, Si at +4, Zn at +2), so no cation dopes them, and they have no carriers. A learned potential cooled each from a melt, at 30 K/ps from 1,900 to 700 K, at no pressure. Its cations began mixed at random, and cells so small can't show whether they would separate. r²SCAN relaxed the cells to zero pressure, though a cube keeps a shear stress, mostly of 1 to 2 GPa, and aged them: it put a vacancy (neutral, and +2) or a proton at each O, or a hydride beside each metal atom, relaxed, undid that and relaxed again, and kept forms that were over 0.04 eV lower with no O–O or metal–metal bond. A wider search can still find lower ones. A sputtered or ALD film isn't made so, and its structure may differ.", "known_errors": "A random sample of defects was repeated, across some tens of amorphous oxides of In or Sn with various other cations. At the same structures, 55 r²SCAN barriers differed in VASP by 0.04 eV (root mean square; 5% of their mean). Against the RPA at the same structures, 227 barriers differed by 14% of their mean in r²SCAN, 8% in HSE06, 7% in DD-PBE0 and 18% in HISS (root mean squares). On average r²SCAN's were 7% lower, and HISS's 7% higher. The following tests are of the same methods in amorphous In–Ga–Zn oxides, and not in this film. At 34 sites r²SCAN's search was repeated with twice the effort and another seed. Of their 50 lowest barriers, 37 stayed within 0.05 eV. The rest moved by a median of 24%, and three several-fold, mostly as the defect began in another form. At the full cutoff and with opposite finite differences, 12 hops' r²SCAN prefactors moved by 0.08 of a decade (root mean square; 20%), but the harmonic approximation itself wasn't tested. Converged again in cells eight times as large, in r²SCAN at the lower cutoff, 61 barriers moved by 0.10 eV (root mean square; 12% of their mean), and most where the defect rearranges the film widely. Nine more had saddles whose filled level lay over r²SCAN's conduction edge or within 0.3 eV of it, and at least four of those ionised. Even with their electrons kept at the defect, the nine fell by 25% on average (17% in HSE06 at those structures), and two by over 75%. ", "lab_check": "Nothing that this method gives for defects in this film has been checked against measurements. Against six measured amorphous oxides with Sn or Mg, HSE06's gaps were on average 31% too narrow, and HISS's and DD-PBE0's 12 and 15% off (root mean squares). What follows is of the same method in oxides of In, Ga and Zn alone. We found no measured barrier or rate that is known to be this defect's, so these values are unchecked. Models of films' anneals and transistors' drift that were built on like calculations have missed their tests against measurements.", "cell": {"atoms": "In30 Si10 Zn20 O85", "side_Å": 12.18, "film's_density_g/cm³": 5.81}, "site": "cell 6, site 130 (In3Zn), an O that was chosen at random, apart from its cell's others", "charges": [{"charge": "+2", "start": {"vacant_O_site_in_the_perfect_film": {"its_metals_(and_how_many_O_each_has)": "Zn at 2.04 Å (5 O), In at 2.14 Å (6 O), In at 2.21 Å (6 O), In at 2.26 Å (6 O)", "Bader_charge_e": -1.3, "electron's_potential_energy_over_the_mean_at_O_eV": 0.3}}, "search": "14 relaxations at neighbouring places, 39 NEBs and 44 saddles", "hops": [{"hop": "the vacancy moves", "saddles_on_the_way": 5, "at_the_highest": "a rearrangement on the way", "film's_change": {"furthest_move": "O by 2.44 Å", "move_over_0.5_Å": "16 O, 3 In, 3 Zn and 1 Si", "bonds_broken": "7 In–O, 1 Si–O and 5 Zn–O", "bonds_made": "5 In–O and 6 Zn–O"}, "saddle": {"its_unstable_mode_moves_most": "O", "moving_O's_metals": "Si at 1.63 Å (4 O), In at 2.04 Å (5 O)", "atoms_within_3.5_Å_of_the_moving_O_xyz": "O 0.00 0.00 0.00; Si 0.11 0.59 1.51; In 0.17 0.14 -2.03; O 1.72 0.83 1.66; Zn -1.65 -1.57 1.20; O -0.34 -0.66 2.46; In 2.45 -0.98 0.53; O -0.87 1.82 1.88; O 2.21 1.02 -1.85; O 0.97 -2.67 1.19; O -1.91 0.10 -2.45; O 0.33 -1.85 -2.50; O -3.08 -0.39 0.50; Zn -2.74 1.47 0.94; O -1.30 -3.12 -0.22"}, "end": {"metals_about_the_emptied_site": "InSiZn"}, "end_over_the_start_eV": {"r²SCAN": -0.01, "HSE06": 0.06, "DD-PBE0": 0.09, "HISS": 0.17, "HSE06, relaxed": 0.01}, "barrier's_range_across_methods": {"eV": 0.4, "percent_of_their_mean": 52}, "notes": ["At the saddle, a run in relaxed HSE06 failed.", "It has no rates, as the start or the saddle has another imaginary mode, or the saddle none."]}, {"hop": "the vacancy moves", "saddles_on_the_way": 2, "film's_change": {"furthest_move": "O by 2.32 Å", "move_over_0.5_Å": "13 O, 3 In and 2 Zn", "bonds_broken": "7 In–O, 1 Si–O and 3 Zn–O", "bonds_made": "6 In–O and 5 Zn–O"}, "saddle": {"its_unstable_mode_moves_most": "O", "moving_O's_metals": "Zn at 2.03 Å (4 O), In at 2.06 Å (5 O), In at 2.15 Å (6 O)", "atoms_within_3.5_Å_of_the_moving_O_xyz": "O 0.00 0.00 0.00; Zn 0.20 0.52 1.96; In 1.76 0.15 -1.06; In -1.90 -1.01 0.08; O -1.77 -0.06 2.05; O 2.20 1.82 0.05; O -1.47 -1.20 -2.17; O 1.57 -1.91 -1.53; O -0.91 -2.83 0.35; O -0.48 2.38 1.77; In -0.91 0.77 -2.84; In 1.15 -2.85 0.30; Zn -2.30 1.84 1.28; Zn 1.00 3.14 0.71; O -3.41 0.56 0.03", "imaginary_wavenumber_cm⁻¹": 89}, "end": {"metals_about_the_emptied_site": "In3"}, "end_over_the_start_eV": {"r²SCAN": 0.71, "HSE06": 0.83, "DD-PBE0": 0.89, "HISS": 1.05, "HSE06, relaxed": 0.8}, "barrier_eV": {"HSE06": 1.06, "DD-PBE0": 1.11, "HISS": 1.25, "HSE06, relaxed": 1.04}, "barrier's_range_across_methods": {"eV": 0.3, "percent_of_their_mean": 28}, "zero-point_change_eV": -0.05, "rates": {"100 °C": {"prefactor_THz": 160.0, "log10_of_the_rate_per_second": {"r²SCAN": 1.5, "HSE06": -0.2, "DD-PBE0": -0.9, "HISS": -2.7, "HSE06, relaxed": 0.2}, "range_in_decades": 4.1}, "250 °C": {"prefactor_THz": 150.0, "log10_of_the_rate_per_second": {"r²SCAN": 5.1, "HSE06": 3.9, "DD-PBE0": 3.4, "HISS": 2.2, "HSE06, relaxed": 4.2}, "range_in_decades": 2.9}, "400 °C": {"prefactor_THz": 150.0, "log10_of_the_rate_per_second": {"r²SCAN": 7.1, "HSE06": 6.2, "DD-PBE0": 5.8, "HISS": 4.8, "HSE06, relaxed": 6.4}, "range_in_decades": 2.3}}}, {"hop": "the vacancy moves", "saddles_on_the_way": 3, "at_the_highest": "a rearrangement on the way", "film's_change": {"furthest_move": "O by 3.43 Å", "move_over_0.5_Å": "18 O, 3 In and 3 Zn", "bonds_broken": "7 In–O, 1 Si–O and 5 Zn–O", "bonds_made": "8 In–O and 5 Zn–O"}, "saddle": {"its_unstable_mode_moves_most": "O", "moving_O's_metals": "Zn at 1.87 Å (4 O), In at 2.09 Å (6 O), In at 2.10 Å (6 O)", "atoms_within_3.5_Å_of_the_moving_O_xyz": "O 0.00 0.00 0.00; Zn -0.23 1.20 1.42; In 0.38 -2.00 -0.50; In 0.70 0.96 -1.73; O -1.50 1.63 -1.59; In -2.52 -0.24 -1.08; O 0.75 -1.07 -2.44; O -1.73 -2.07 -0.68; O 0.84 -2.22 1.63; O -0.61 -0.28 2.99; O 1.42 2.62 -0.78; O -1.23 2.81 0.98; O 1.31 1.90 2.25; Si 0.54 -1.46 3.06; O 2.71 -2.00 -0.78", "imaginary_wavenumber_cm⁻¹": 91}, "end": {"metals_about_the_emptied_site": "InZn3"}, "end_over_the_start_eV": {"r²SCAN": 0.32, "HSE06": 0.31, "DD-PBE0": 0.33, "HISS": 0.36, "HSE06, relaxed": 0.3}, "barrier_eV": {"HSE06": 0.96, "DD-PBE0": 0.97, "HISS": 0.99, "HSE06, relaxed": 0.95}, "barrier's_range_across_methods": {"eV": 0.04, "percent_of_their_mean": 4}, "zero-point_change_eV": 0.01, "other_saddles_that_slow_it": [{"over_r²SCAN's_highest_eV": {"r²SCAN": -0.07, "HSE06": -0.02, "DD-PBE0": -0.01, "HISS": 0.05}, "imaginary_wavenumber_cm⁻¹": 101, "zero-point_change_eV": -0.01, "prefactor_THz": {"100 °C": 82.0, "250 °C": 99.0, "400 °C": 110.0}}], "rates": {"100 °C": {"prefactor_THz": 27.0, "log10_of_the_rate_per_second": {"r²SCAN": 0.1, "HSE06": 0.4, "DD-PBE0": 0.2, "HISS": -0.3, "HSE06, relaxed": 0.6}, "range_in_decades": 0.9}, "250 °C": {"prefactor_THz": 37.0, "log10_of_the_rate_per_second": {"r²SCAN": 4.0, "HSE06": 4.2, "DD-PBE0": 4.1, "HISS": 3.7, "HSE06, relaxed": 4.4}, "range_in_decades": 0.6}, "400 °C": {"prefactor_THz": 43.0, "log10_of_the_rate_per_second": {"r²SCAN": 6.2, "HSE06": 6.3, "DD-PBE0": 6.2, "HISS": 6.0, "HSE06, relaxed": 6.4}, "range_in_decades": 0.5}}, "notes": ["Its rates count the other saddle given too, while the barrier and the prefactor beside them are those of r²SCAN's highest alone. A height over it is from single points at both saddles, as the search left them, with spin tested only at a narrow gap. Relaxed HSE06 takes HSE06's."]}], "notes": ["The search also has a saddle that r²SCAN converged from a structure to which HSE06 had carried a higher one."]}, {"charge": "0", "start": {"vacant_O_site_in_the_perfect_film": {"its_metals_(and_how_many_O_each_has)": "Zn at 2.04 Å (5 O), In at 2.14 Å (6 O), In at 2.21 Å (6 O), In at 2.26 Å (6 O)", "Bader_charge_e": -1.3, "electron's_potential_energy_over_the_mean_at_O_eV": 0.3}, "trapped_electrons": {"of_the_highest_filled_level": "In with 3 O has 24% (and gains 0.92 e), In with 5 O has 6% (and gains 0.17 e), Zn with 4 O has 5% (and gains 0.10 e)", "closest_of_those_metals": "In–In at 2.87 Å, against 3.17 in the perfect film"}}, "search": "15 relaxations at neighbouring places, 16 NEBs and 16 saddles", "ionising": "It can give electrons to the conduction band. In r²SCAN the lowest such way found has its top 0.10 eV over the start. That is only an upper bound, and has no rate, since the band lies well over its true edge at this k-point.", "hops": "None with a converged saddle and its electrons trapped all the way was found within about 3.5 eV, which doesn't show that there is none.", "notes": ["The search went on past any minimum in which its electrons stayed on the same two metals, or in the same lone pair of a Sn, Sb or Ge, and counted that as its own site."]}], "note_on_the_runs": "A run of rough relaxations has up to four, with the time of all and the steps of the longest.", "run_times": ["rough r²SCAN relaxations of a search, in our DFT code, 8 runs (144 atoms): 244 to 1,572 s each on 4 vCPUs (AMD EPYC, Intel Xeon).", "rough r²SCAN bands, with their saddles and descents, in our DFT code, 55 runs (144 atoms): 230 to 4,153 s each on 4 vCPUs (AMD EPYC, Intel Xeon).", "r²SCAN saddle search and single point, in our DFT code, 5 runs (144 atoms): 292 to 548 s each on 8 vCPUs (Intel Xeon).", "HSE06 saddle search and single point, in our DFT code, 3 runs (144 atoms): 26 to 58 s each on one H100.", "a rough r²SCAN saddle and its descents, in our DFT code (144 atoms): 452 s on 4 vCPUs (AMD EPYC).", "single points in HSE06, DD-PBE0, HISS, with the search for lower states, in our DFT code, 5 runs (144 atoms): 38 to 53 s each on one H100.", "r²SCAN relaxation and single point, in our DFT code, 3 runs (144 atoms): 144 to 423 s each on 8 vCPUs (AMD EPYC, Intel Xeon).", "single points in HSE06, DD-PBE0, HISS, with the search for lower states, in our DFT code (144 atoms): 450 s on 16 vCPUs (AMD EPYC).", "HSE06 relaxation and single point, in our DFT code (144 atoms): 274 s on 16 vCPUs (AMD EPYC).", "the whole cell's rough r²SCAN force constants, by finite differences, in our DFT code, 5 runs (144 atoms): 111 to 152 s each on one H100.", "HSE06 relaxation and single point, in our DFT code, 2 runs (144 atoms): 19 s each on one H100.", "single points in r²SCAN, HSE06, DD-PBE0, HISS, with the search for lower states, in our DFT code, 2 runs (144 atoms): 36 to 37 s each on one H100."]}